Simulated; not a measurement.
{"formula": "Ra(OH)Br", "space_group": "Pnma", "property": "effective masses", "method": {"name": "r²SCAN without spin–orbit coupling or phonons, as the bare bands' conductivity masses, averaged over each edge's carriers at 300 K", "program": "The DFT code and BoltzTraP2 26.3.1", "known_error": "In our tests against HSE06 with spin–orbit coupling, r²SCAN's mean masses were 8% off for the electrons of 12 semiconductors and 13% off for the holes of nine, which were mostly too light."}, "notes": ["A carrier's mass is the harmonic mean over directions.", "The distance to the next band is the least at one k-point, among the states within 0.1 eV of the edge.", "Spin–orbit coupling on its heavy atoms can change the masses markedly.", "The remaining notes are on the crystal's structure and ground state.", "Nearly all the compounds of Ra from which the hull is built are copies of like elements' compounds, so a missing competing phase is likelier than usual.", "The gap in r²SCAN is typically 20 to 30% too narrow, by our tests.", "With spin–orbit coupling a gap in r²SCAN is usually too narrow, so it needn't be nearer the real one than the gap without."], "structure": {"cell": {"a": 7.789, "b": 4.531, "c": 10.677}, "sites": [["Ra", "4c", 0.1985, 0.25, 0.0946], ["O", "4c", 0.3616, 0.25, 0.4611], ["H", "4c", 0.2647, 0.25, 0.405], ["Br", "4c", 0.4631, 0.25, 0.8243]], "relaxed_in": "r²SCAN", "starting_structure": "a guess, made by putting other elements into another crystal's structure, with its cell estimated from like compounds, by learned potentials and a fit to DFT's volumes"}, "values": {"electron_mass_mₑ": 0.34, "electron_masses_by_direction_mₑ": {"along b": 0.31, "along c": 0.35, "along a": 0.36}, "electron_density_of_states_mass_mₑ": 0.33, "effective_density_of_conduction_states_at_300_K_per_cm3": 4.8e+18, "conduction_bottom_at": "Γ", "distance_to_the_next_conduction_band_eV": 0.72, "hole_mass_mₑ": 2.2, "hole_masses_by_direction_mₑ": {"along b": 1.5, "along c": 2.7, "along a": 3.5}, "hole_density_of_states_mass_mₑ": 2.2, "effective_density_of_valence_states_at_300_K_per_cm3": 8.4e+19, "valence_top_at": "Γ", "distance_to_the_next_valence_band_eV": 0.09}, "ground_state": {"method": "r²SCAN", "program": "dft", "energy_above_hull_meV_per_atom": 0, "magnetic_order": "none"}, "run_times": {"this_property": ["r²SCAN single point with band energies, 6 runs (16 atoms, 45 k-points): from 9 s (bands at 81 k-points) to 2.0 min (bands at 320 k-points) on 16 vCPUs, summing to 4.2 min.", "BoltzTraP2, band interpolation and Boltzmann transport (16 atoms, 9 bands, 504 irreducible k-points): 15 s on 4 vCPUs (AMD EPYC).", "Together these used 68 vCPU-minutes."]}}